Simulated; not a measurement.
{"material": "Pmc2₁ AlInN₂(010) [wurtzite (10-10)] on Fm-3m BaSe(100)", "family": "junctions of semiconductors and insulators", "design": {"substrate": "BaSe", "film": "AlInN2", "fit": 1}, "method": "One abrupt interface between two stoichiometric slabs in vacuum, at 0 K, with the film strained to the substrate. Indices are on the axes of each space group's standard setting. Each crystal was relaxed beforehand in r²SCAN+rVV10 in VASP. The learned potential PET-MAD ranked its faces and endings, and with D3 chose the arrangement, and but for magnetic metals and some other magnets set the film's thinning and inner displacements and each slab's far face, which DFT holds as they are. r²SCAN+rVV10 in our DFT code (PAW, 480 eV, dipole correction) relaxed up to 6 Å on each side of the interface, and the same atoms of each slab alone, for up to three pairs of endings. The values are those of the pair with the highest work of separation less the cost of its two cuts, which is the potential's less what the bare slabs gain in DFT. Band edges are those of the unstrained bulk crystals in HSE06, plus any spin–orbit shift from r²SCAN in VASP, lined up by the atoms' potentials in each slab's middle, and followed to the interface along any field there.", "check_against_measurements": {"summary": "The valence offsets were compared with published measurements on 103 pairs, whatever face was measured, and the conduction offsets on 40, many of them derived from measured gaps. They were 0.91 and 0.93 eV off (root mean square). Half of the valence offsets were within 0.38 eV, but 19 missed by over 1 eV, and the worst by 3.9 eV. Sorted afterwards, those with a face that is said to be made neutral by a partly filled plane, or with a warning of a field, did no better than predicting no change, and those with a gap of over 6 eV were about 1.2 eV off. The work and the dipole are unchecked. About a fifth of the library was added after this comparison: most of its magnets, ordered alloys and semimetals, every crystal of over 24 atoms, and those with Pr, Nd or a noble gas.", "properties": {"valence offset": {"bar": "missed, with a mean error in a change of 0.92 eV, against a bar of 0.35 and 1.76 for predicting no change", "least_change_taken_as_resolved": "0.95 eV"}, "conduction offset": {"bar": "missed, with a mean error in a change of 0.70 eV, against a bar of 0.35 and 1.42 for predicting no change", "least_change_taken_as_resolved": "0.95 eV"}}}, "known_limit": "Our DFT code often warns that a k-mesh, which is shifted off Γ, lacks the crystal's symmetry. For 107 bulk crystals with that warning, the HSE06 gaps were within 0.1 eV of VASP's. Its effect on the slabs is untested.", "warnings": ["Under this face, AlInN₂'s ordered cell has planes with unlike shares of In and Al, where a random alloy's are alike. So its bare levels and the values belong to this ordering and ending, and needn't be the alloy's.", "AlInN₂ is a small ordered cell, which stands for a crystal whose mixed atoms are usually disordered. Its gap and band edges may differ from a random one's by a few tenths of an eV.", "Nothing tests how far the two crystals would react in time, or whether this interface could be grown. Other faces, endings or oxygen contents can give very different values."], "substrate": {"formula": "BaSe", "space_group": "Fm-3m", "lattice_lengths_A": [6.609, 6.609, 6.609], "face": "(100)", "cells_in_the_ending": 1, "outer_planes_before_relaxing": "BaSe, BaSe at 3.3 Å", "on_the_relaxed_bare_face": "each element's outermost atom lies at a depth of 0.0 Å for Se and 0.0 Å for Ba", "hse06_gap_eV": 2.67, "r2scan_rvv10_gap_without_spin_orbit_coupling_eV": 2.31, "spin_orbit_coupling_included": true, "bare_ionisation_energy_eV": 4.77, "bare_electron_affinity_eV": 2.1}, "film": {"formula": "AlInN2", "space_group": "Pmc2_1", "lattice_lengths_A": [3.288, 5.762, 5.368], "face": "(010)", "cells_in_the_ending": 1, "outer_planes_before_relaxing": "InN, AlN at 1.0 Å, AlN at 2.7 Å", "on_the_relaxed_bare_face": "each element's outermost atom lies at a depth of 0.0 Å for N, 0.1 Å for In and 0.7 Å for Al", "note": "The lattice lengths are the unstrained crystal's, and the bare levels the strained film's.", "hse06_gap_eV": 2.51, "r2scan_rvv10_gap_without_spin_orbit_coupling_eV": 1.75, "spin_orbit_coupling_included": true, "bare_ionisation_energy_eV": 6.14, "bare_electron_affinity_eV": 3.63}, "fit": "6 cells of AlInN₂(010) on 5 of BaSe(100), with [100] along [001], in 109.2 Å² and 252 atoms; the film is strained by +2.6% and +0.5% in the plane and −0.9% along its normal", "values": {"valence_offset_eV": -0.44, "conduction_offset_eV": -0.59, "work_of_separation_J_per_m2": 0.76, "shortest_distance_across_A": 2.77, "interface_dipole_eV": 0.94, "alignment": "staggered (type II), with the lower conduction edge in AlInN₂ and the higher valence edge in BaSe"}, "standard_errors": {}, "definitions": {"valence_offset_eV": "The film's valence edge less the substrate's.", "conduction_offset_eV": "The film's conduction edge less the substrate's.", "work_of_separation_J_per_m2": "The energy to part the interface into two relaxed slabs, with the film still strained.", "shortest_distance_across_A": "The shortest distance between an atom of the substrate and one of the film.", "interface_dipole_eV": "How far joining raises the film's levels against the substrate's, from where a common vacuum level puts them."}, "search": ["the learned potential PET-MAD, with D3's dispersion, relaxed 32 placings, and has a work of separation of 0.75 J/m² for this one", "BaSe ends, before relaxing and in one cell of its face, in BaSe, BaSe at 3.3 Å", "AlInN₂ ends, before relaxing and in one cell of its face, in InN, AlN at 1.0 Å, AlN at 2.7 Å", "AlInN₂'s indices are on its ordered cell's axes, and its (010) is the (10-10) face of its parent wurtzite"], "other_endings": [], "bonding": "shortest distance across 2.77 Å (In–Se, the film's atom first); contacts within 1.17 times their covalent radii and 0.7 Å of both atoms' shortest: In–Se 2.7 per nm² at 2.77–2.88 Å, N–Ba 3.7 per nm² at 2.80–3.26 Å, In–Ba 3.7 per nm² at 3.40–3.55 Å, Al–Ba 0.9 per nm² at 3.59 Å", "structure": {"cell_A": [[4.673, 4.673, 0.0], [-14.02, 9.347, 0.0], [0.0, 0.0, 53.76]], "symbols": "Ba Se Ba Se Ba Se Ba Se Ba Se Ba Se Ba Se Ba Se Ba Se Ba Se Ba Se Ba Se Ba Se Ba Se Ba Se Ba Se Ba Se Ba Se Ba Se Ba Se Ba Se Ba Se Ba Se Ba Se Ba Se Ba Se Ba Se Ba Se Ba Se Ba Se In N Al N N Al N In In N Al N N Al N In In N Al N N Al N In In N Al N N Al N In In N Al N N Al N In In N Al N N Al N In In N Al N N Al N In In N Al N N Al N In In N Al N N Al N In In N Al N N Al N In In N Al N N Al N In In N Al N N Al N In In N Al N N Al N In In N Al N N Al N In In N Al N N Al N In In N Al N N Al N In In N Al N N Al N In In N Al N N Al N In In N Al N N Al N In In N Al N N Al N In In N Al N N Al N In In N Al N N Al N In In N Al N N Al N In In N Al N N Al N In", "substrate_atoms": 60, "positions_from_the_learned_potential_A": [[-7.01, 11.69, 6.95], [-9.35, 9.35, 6.93], [-9.34, 9.35, 10.18], [-7.01, 11.69, 10.19], [-7.01, 11.68, 13.5], [-9.35, 9.35, 13.5], [-9.35, 9.35, 16.81], [-7.01, 11.68, 16.81], [-7.11, 11.73, 20.18], [-9.29, 9.24, 20.19], [-9.2, 9.13, 23.62], [-7.28, 11.84, 23.6], [-2.33, 7.01, 6.95], [-4.67, 4.68, 6.93], [-4.67, 4.68, 10.18], [-2.34, 7.02, 10.19], [-2.34, 7.01, 13.5], [-4.67, 4.67, 13.5], [-4.67, 4.67, 16.81], [-2.34, 7.01, 16.81], [-2.35, 7.05, 20.14], [-4.62, 4.66, 20.07], [-4.54, 4.69, 23.63], [-2.45, 7.26, 23.24], [-7.01, 7.01, 6.95], [-4.67, 9.35, 6.93], [-4.67, 9.35, 10.18], [-7.01, 7.02, 10.19], [-7.01, 7.01, 13.5], [-4.67, 9.35, 13.5], [-4.67, 9.35, 16.81], [-7.01, 7.01, 16.81], [-6.98, 6.94, 20.1], [-4.78, 9.41, 20.09], [-4.82, 9.45, 23.31], [-6.89, 6.82, 23.42], [2.34, 2.34, 6.95], [0.0, 0.01, 6.93], [0.0, 0.01, 10.18], [2.34, 2.34, 10.19], [-11.68, 11.68, 13.5], [0.0, 0.0, 13.5], [0.0, 0.0, 16.81], [-11.68, 11.68, 16.81], [-11.6, 11.62, 20.09], [-0.03, 0.06, 20.07], [-0.03, 0.2, 23.52], [-11.44, 11.59, 23.19], [-2.33, 2.34, 6.95], [0.0, 4.68, 6.93], [0.0, 4.68, 10.18], [-2.34, 2.34, 10.19], [-2.34, 2.34, 13.5], [0.0, 4.67, 13.5], [0.0, 4.67, 16.81], [-2.34, 2.34, 16.81], [-2.35, 2.34, 20.08], [0.02, 4.65, 20.12], [0.15, 4.55, 23.26], [-2.39, 2.33, 23.53], [-2.99, 6.41, 46.66], [-4.43, 7.86, 46.83], [-5.96, 7.05, 46.08], [-7.31, 8.4, 45.86], [-5.35, 6.44, 44.32], [-4.0, 5.09, 44.11], [-6.33, 9.76, 43.32], [-4.77, 8.19, 43.25], [-2.83, 6.26, 41.23], [-4.4, 7.82, 41.14], [-5.95, 7.04, 40.3], [-7.3, 8.4, 40.15], [-5.35, 6.45, 38.61], [-4.01, 5.09, 38.46], [-6.35, 9.77, 37.62], [-4.78, 8.21, 37.53], [-2.83, 6.26, 35.52], [-4.4, 7.82, 35.43], [-5.95, 7.04, 34.58], [-7.3, 8.4, 34.44], [-5.35, 6.45, 32.89], [-4.01, 5.09, 32.75], [-6.35, 9.77, 31.9], [-4.78, 8.21, 31.82], [-2.81, 6.26, 29.8], [-4.39, 7.83, 29.7], [-5.98, 7.02, 28.94], [-7.3, 8.39, 28.74], [-5.41, 6.4, 27.22], [-4.02, 5.06, 27.08], [-6.31, 9.75, 26.18], [-4.88, 8.29, 26.53], [0.91, 2.52, 46.66], [-0.53, 3.96, 46.83], [-2.06, 3.15, 46.08], [-3.41, 4.5, 45.86], [-1.45, 2.54, 44.32], [-0.11, 1.2, 44.11], [-2.44, 5.86, 43.32], [-0.87, 4.3, 43.25], [1.06, 2.37, 41.23], [-0.5, 3.93, 41.14], [-2.06, 3.15, 40.3], [-3.41, 4.5, 40.15], [-1.46, 2.56, 38.61], [-0.11, 1.2, 38.46], [-2.45, 5.87, 37.62], [-0.89, 4.32, 37.53], [1.06, 2.37, 35.52], [-0.5, 3.93, 35.43], [-2.06, 3.15, 34.58], [-3.41, 4.5, 34.44], [-1.46, 2.56, 32.89], [-0.11, 1.2, 32.75], [-2.45, 5.87, 31.9], [-0.89, 4.32, 31.82], [1.08, 2.36, 29.79], [-0.49, 3.94, 29.7], [-2.08, 3.12, 28.97], [-3.41, 4.47, 28.79], [-1.51, 2.51, 27.27], [-0.14, 1.18, 27.06], [-2.5, 5.86, 26.29], [-1.06, 4.43, 26.58], [-9.22, 7.97, 46.66], [-10.66, 9.41, 46.83], [-12.19, 8.61, 46.08], [0.48, 0.61, 45.86], [-11.58, 7.99, 44.32], [-5.56, 11.33, 44.11], [1.46, 1.97, 43.32], [-11.0, 9.75, 43.25], [-9.06, 7.82, 41.23], [-10.63, 9.38, 41.14], [-12.18, 8.6, 40.3], [0.49, 0.61, 40.15], [-11.58, 8.01, 38.61], [-5.56, 11.33, 38.46], [1.44, 1.98, 37.62], [-11.01, 9.77, 37.53], [-9.06, 7.82, 35.52], [-10.63, 9.38, 35.43], [-12.18, 8.6, 34.58], [0.49, 0.61, 34.44], [-11.58, 8.01, 32.89], [-5.56, 11.33, 32.75], [1.44, 1.98, 31.9], [-11.01, 9.77, 31.82], [-9.07, 7.82, 29.8], [-10.62, 9.39, 29.71], [-12.19, 8.58, 28.93], [0.49, 0.58, 28.77], [-11.59, 8.02, 27.21], [-5.56, 11.36, 26.97], [1.32, 2.05, 26.27], [-11.23, 9.96, 26.44], [-5.32, 4.08, 46.66], [-6.76, 5.52, 46.83], [-3.62, 9.39, 46.08], [-4.97, 10.74, 45.86], [-3.01, 8.77, 44.32], [-1.67, 7.43, 44.11], [-8.67, 7.42, 43.32], [-7.1, 5.86, 43.25], [-5.17, 3.92, 41.23], [-6.73, 5.48, 41.14], [-3.62, 9.38, 40.3], [-4.96, 10.73, 40.15], [-3.02, 8.79, 38.61], [-1.67, 7.43, 38.46], [-8.68, 7.43, 37.62], [-7.12, 5.87, 37.53], [-5.17, 3.92, 35.52], [-6.73, 5.48, 35.43], [-3.62, 9.38, 34.58], [-4.96, 10.73, 34.44], [-3.02, 8.79, 32.89], [-1.67, 7.43, 32.75], [-8.68, 7.43, 31.9], [-7.12, 5.87, 31.82], [-5.18, 3.91, 29.83], [-6.72, 5.48, 29.75], [-3.59, 9.42, 28.91], [-4.96, 10.74, 28.72], [-2.97, 8.86, 27.16], [-1.65, 7.46, 26.94], [-8.76, 7.53, 26.17], [-7.24, 6.06, 26.14], [3.24, 4.86, 46.66], [1.8, 6.3, 46.83], [0.28, 5.49, 46.08], [-1.08, 6.84, 45.86], [0.89, 4.88, 44.32], [2.23, 3.54, 44.11], [-4.77, 3.53, 43.32], [1.46, 6.64, 43.25], [3.4, 4.7, 41.23], [1.83, 6.26, 41.14], [0.28, 5.48, 40.3], [-1.07, 6.84, 40.15], [0.88, 4.89, 38.61], [2.22, 3.54, 38.46], [-4.79, 3.54, 37.62], [1.45, 6.65, 37.53], [3.4, 4.7, 35.52], [1.83, 6.26, 35.43], [0.28, 5.48, 34.58], [-1.07, 6.84, 34.44], [0.88, 4.89, 32.89], [2.22, 3.54, 32.75], [-4.79, 3.54, 31.9], [1.45, 6.65, 31.82], [3.4, 4.67, 29.82], [1.85, 6.24, 29.76], [0.31, 5.52, 28.92], [-1.06, 6.84, 28.71], [0.91, 4.94, 27.14], [2.25, 3.56, 26.96], [-4.79, 3.59, 26.18], [1.4, 6.79, 26.16], [-6.88, 10.31, 46.66], [-8.32, 11.75, 46.83], [-9.85, 10.94, 46.08], [2.82, 2.95, 45.86], [-9.24, 10.33, 44.32], [-7.9, 8.99, 44.11], [3.79, 4.31, 43.32], [-8.66, 12.09, 43.25], [-6.73, 10.16, 41.23], [-8.29, 11.71, 41.14], [-9.85, 10.94, 40.3], [2.83, 2.94, 40.15], [-9.25, 10.35, 38.61], [-7.9, 8.99, 38.46], [3.78, 4.32, 37.62], [-8.67, 12.1, 37.53], [-6.73, 10.16, 35.52], [-8.29, 11.71, 35.43], [-9.85, 10.94, 34.58], [2.83, 2.94, 34.44], [-9.25, 10.35, 32.89], [-7.9, 8.99, 32.75], [3.78, 4.32, 31.9], [-8.67, 12.1, 31.82], [-6.7, 10.14, 29.8], [-8.27, 11.7, 29.73], [-9.82, 10.96, 28.9], [2.84, 2.94, 28.71], [-9.25, 10.36, 27.13], [-7.89, 8.98, 27.0], [3.82, 4.32, 26.15], [-8.68, 12.15, 26.14]], "relaxed_positions_A": [[-7.01, 11.69, 6.95], [-9.35, 9.35, 6.93], [-9.34, 9.35, 10.18], [-7.01, 11.69, 10.19], [-7.01, 11.68, 13.5], [-9.35, 9.35, 13.5], [-9.35, 9.35, 16.81], [-7.01, 11.68, 16.81], [-7.1, 11.73, 20.17], [-9.28, 9.23, 20.21], [-9.16, 9.14, 23.63], [-7.27, 11.87, 23.61], [-2.33, 7.01, 6.95], [-4.67, 4.68, 6.93], [-4.67, 4.68, 10.18], [-2.34, 7.02, 10.19], [-2.34, 7.01, 13.5], [-4.67, 4.67, 13.5], [-4.67, 4.67, 16.81], [-2.34, 7.01, 16.81], [-2.34, 7.05, 20.14], [-4.61, 4.65, 20.08], [-4.52, 4.7, 23.63], [-2.45, 7.3, 23.22], [-7.01, 7.01, 6.95], [-4.67, 9.35, 6.93], [-4.67, 9.35, 10.18], [-7.01, 7.02, 10.19], [-7.01, 7.01, 13.5], [-4.67, 9.35, 13.5], [-4.67, 9.35, 16.81], [-7.01, 7.01, 16.81], [-6.96, 6.94, 20.1], [-4.77, 9.41, 20.1], [-4.81, 9.5, 23.31], [-6.84, 6.83, 23.43], [2.34, 2.34, 6.95], [0.0, 0.01, 6.93], [0.0, 0.01, 10.18], [2.34, 2.34, 10.19], [-11.68, 11.68, 13.5], [0.0, 0.0, 13.5], [0.0, 0.0, 16.81], [-11.68, 11.68, 16.81], [-11.6, 11.62, 20.09], [-0.03, 0.06, 20.08], [-0.02, 0.21, 23.52], [-11.4, 11.58, 23.19], [-2.33, 2.34, 6.95], [0.0, 4.68, 6.93], [0.0, 4.68, 10.18], [-2.34, 2.34, 10.19], [-2.34, 2.34, 13.5], [0.0, 4.67, 13.5], [0.0, 4.67, 16.81], [-2.34, 2.34, 16.81], [-2.35, 2.34, 20.07], [0.02, 4.64, 20.14], [0.16, 4.55, 23.27], [-2.38, 2.33, 23.52], [-3.0, 6.42, 46.66], [-4.44, 7.86, 46.83], [-5.97, 7.06, 46.08], [-7.32, 8.41, 45.86], [-5.36, 6.44, 44.32], [-4.01, 5.1, 44.11], [-6.34, 9.77, 43.32], [-4.78, 8.2, 43.25], [-2.84, 6.27, 41.23], [-4.41, 7.83, 41.14], [-5.96, 7.05, 40.3], [-7.31, 8.4, 40.15], [-5.36, 6.46, 38.61], [-4.02, 5.1, 38.46], [-6.36, 9.78, 37.62], [-4.79, 8.22, 37.53], [-2.84, 6.27, 35.52], [-4.41, 7.83, 35.43], [-5.96, 7.05, 34.59], [-7.31, 8.4, 34.44], [-5.36, 6.46, 32.89], [-4.02, 5.1, 32.75], [-6.36, 9.78, 31.9], [-4.79, 8.22, 31.82], [-2.82, 6.27, 29.79], [-4.4, 7.84, 29.7], [-5.98, 7.03, 28.93], [-7.31, 8.39, 28.73], [-5.4, 6.4, 27.22], [-4.03, 5.06, 27.07], [-6.33, 9.75, 26.18], [-4.88, 8.28, 26.49], [0.9, 2.53, 46.66], [-0.54, 3.97, 46.83], [-2.07, 3.16, 46.08], [-3.42, 4.51, 45.86], [-1.46, 2.55, 44.32], [-0.12, 1.21, 44.11], [-2.45, 5.87, 43.32], [-0.88, 4.31, 43.25], [1.05, 2.37, 41.23], [-0.51, 3.93, 41.14], [-2.07, 3.16, 40.3], [-3.42, 4.51, 40.15], [-1.47, 2.56, 38.61], [-0.12, 1.21, 38.46], [-2.46, 5.88, 37.62], [-0.9, 4.32, 37.53], [1.05, 2.37, 35.52], [-0.51, 3.93, 35.43], [-2.07, 3.16, 34.59], [-3.42, 4.51, 34.44], [-1.47, 2.56, 32.89], [-0.12, 1.21, 32.75], [-2.46, 5.88, 31.9], [-0.9, 4.32, 31.82], [1.07, 2.37, 29.78], [-0.5, 3.94, 29.71], [-2.09, 3.12, 28.96], [-3.42, 4.48, 28.8], [-1.51, 2.51, 27.27], [-0.15, 1.18, 27.05], [-2.51, 5.86, 26.28], [-1.06, 4.42, 26.55], [-9.23, 7.98, 46.66], [-10.67, 9.42, 46.83], [-12.2, 8.61, 46.08], [0.47, 0.62, 45.86], [-11.59, 8.0, 44.32], [-5.57, 11.33, 44.11], [1.45, 1.98, 43.32], [-11.01, 9.76, 43.25], [-9.07, 7.83, 41.23], [-10.64, 9.39, 41.14], [-12.19, 8.61, 40.3], [0.48, 0.62, 40.15], [-11.59, 8.02, 38.61], [-5.57, 11.33, 38.46], [1.43, 1.99, 37.62], [-11.02, 9.78, 37.53], [-9.07, 7.83, 35.52], [-10.64, 9.39, 35.43], [-12.19, 8.61, 34.59], [0.48, 0.62, 34.44], [-11.59, 8.02, 32.89], [-5.57, 11.33, 32.75], [1.43, 1.99, 31.9], [-11.02, 9.78, 31.82], [-9.08, 7.83, 29.79], [-10.63, 9.4, 29.71], [-12.2, 8.59, 28.92], [0.48, 0.59, 28.77], [-11.59, 8.02, 27.21], [-5.57, 11.35, 26.96], [1.3, 2.05, 26.27], [-11.23, 9.96, 26.39], [-5.34, 4.09, 46.66], [-6.78, 5.53, 46.83], [-3.63, 9.39, 46.08], [-4.98, 10.74, 45.86], [-3.02, 8.78, 44.32], [-1.68, 7.44, 44.11], [-8.68, 7.43, 43.32], [-7.11, 5.86, 43.25], [-5.18, 3.93, 41.23], [-6.74, 5.49, 41.14], [-3.63, 9.39, 40.3], [-4.97, 10.74, 40.15], [-3.03, 8.8, 38.61], [-1.68, 7.44, 38.46], [-8.69, 7.44, 37.62], [-7.13, 5.88, 37.53], [-5.18, 3.93, 35.52], [-6.74, 5.49, 35.43], [-3.63, 9.39, 34.59], [-4.97, 10.74, 34.44], [-3.03, 8.8, 32.89], [-1.68, 7.44, 32.75], [-8.69, 7.44, 31.9], [-7.13, 5.88, 31.82], [-5.19, 3.91, 29.81], [-6.73, 5.48, 29.75], [-3.6, 9.42, 28.9], [-4.96, 10.73, 28.71], [-2.98, 8.85, 27.15], [-1.66, 7.45, 26.93], [-8.76, 7.51, 26.16], [-7.23, 6.05, 26.12], [3.23, 4.86, 46.66], [1.79, 6.31, 46.83], [0.27, 5.5, 46.08], [-1.09, 6.85, 45.86], [0.88, 4.89, 44.32], [2.22, 3.54, 44.11], [-4.78, 3.54, 43.32], [1.45, 6.64, 43.25], [3.39, 4.71, 41.23], [1.82, 6.27, 41.14], [0.27, 5.49, 40.3], [-1.08, 6.85, 40.15], [0.87, 4.9, 38.61], [2.21, 3.54, 38.46], [-4.8, 3.54, 37.62], [1.44, 6.66, 37.53], [3.39, 4.71, 35.52], [1.82, 6.27, 35.43], [0.27, 5.49, 34.59], [-1.08, 6.85, 34.44], [0.87, 4.9, 32.89], [2.21, 3.54, 32.75], [-4.8, 3.54, 31.9], [1.44, 6.66, 31.82], [3.4, 4.68, 29.81], [1.84, 6.24, 29.76], [0.3, 5.52, 28.9], [-1.07, 6.84, 28.71], [0.91, 4.94, 27.13], [2.25, 3.55, 26.94], [-4.79, 3.59, 26.18], [1.4, 6.79, 26.14], [-6.89, 10.32, 46.66], [-8.33, 11.76, 46.83], [-9.86, 10.95, 46.08], [2.81, 2.95, 45.86], [-9.25, 10.34, 44.32], [-7.91, 9.0, 44.11], [3.78, 4.31, 43.32], [-8.67, 12.1, 43.25], [-6.74, 10.16, 41.23], [-8.3, 11.72, 41.14], [-9.86, 10.94, 40.3], [2.82, 2.95, 40.15], [-9.26, 10.35, 38.61], [-7.91, 9.0, 38.46], [3.77, 4.32, 37.62], [-8.68, 12.11, 37.53], [-6.74, 10.16, 35.52], [-8.3, 11.72, 35.43], [-9.86, 10.94, 34.59], [2.82, 2.95, 34.44], [-9.26, 10.35, 32.89], [-7.91, 9.0, 32.75], [3.77, 4.32, 31.9], [-8.68, 12.11, 31.82], [-6.71, 10.15, 29.79], [-8.28, 11.7, 29.73], [-9.83, 10.96, 28.88], [2.83, 2.94, 28.7], [-9.26, 10.35, 27.11], [-7.9, 8.97, 26.99], [3.82, 4.32, 26.15], [-8.67, 12.15, 26.11]], "largest_force_eV_per_A": 0.058}, "run_times": ["structure search with the learned potential PET-MAD and D3 (252 atoms): 624 s on 16 vCPUs (AMD EPYC).", "r²SCAN+rVV10 potentials and edges of a bulk crystal in our DFT code, 2 runs (2 to 8 atoms): 5 to 7 s each on 16 vCPUs (AMD EPYC, Intel Xeon).", "HSE06 band edges of a bulk crystal in our DFT code, 2 runs (2 to 8 atoms): 6 to 9 s each on 16 vCPUs (AMD EPYC).", "r²SCAN+rVV10 relaxation of a slab in our DFT code, 3 runs (60 to 252 atoms): 74 to 1,661 s each on 16 vCPUs (AMD EPYC, Intel Xeon).", "r²SCAN+rVV10 single point of a slab in our DFT code, 3 runs (60 to 252 atoms): 35 to 472 s each on 16 vCPUs (AMD EPYC)."]}